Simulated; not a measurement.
{"formula": "GdYS3", "space_group": "Pnma", "property": "band gap", "method": {"name": "HSE06, without phonons or spin–orbit coupling", "program": "dft", "known_error": "In our tests on 150 semiconductors to which it gave 1 to 4 eV, HSE06 missed the measured gap by 0.3 eV on average, and was up to about 1 eV too narrow in ionic ones."}, "notes": ["HSE06's band edges were sought on its k-mesh, at points where the ground state's bands lie at or near their edges, and where its own levels pointed to a narrower gap. So a place that symmetry doesn't fix is usually taken from those bands, and is only rough.", "HSE06 with spin–orbit coupling isn't set up here for magnets.", "Coordinates of k are in the reciprocal axes of the conventional cell.", "The remaining notes are on the crystal's structure and ground state.", "r²SCAN can choose the wrong magnetic order, or give one to a crystal that really has none."], "caution": "The crystal's structure or ground state is in some doubt; see the notes after the results.", "structure": {"cell": {"a": 7.345, "b": 3.92, "c": 15.244}, "sites": [["Gd", "4c", 0.1419, 0.25, 0.2038], ["Y", "4c", 0.2671, 0.25, 0.9572], ["S", "4c", 0.0113, 0.25, 0.3932], ["S", "4c", 0.1505, 0.25, 0.7822], ["S", "4c", 0.3756, 0.25, 0.5663]], "relaxed_in": "r²SCAN", "starting_structure": "a guess, made by putting other elements into another crystal's structure, and relaxing or resizing it with learned potentials"}, "values": {"band_gap_eV": 1.56, "gap_type": "indirect", "valence_top_at": "near k = (0.42, 0, 0)", "conduction_bottom_at": "Γ", "least_direct_gap_eV": 1.6, "least_direct_gap_at": "Γ", "band_gap_with_spin_orbit_eV": null}, "ground_state": {"method": "r²SCAN", "program": "dft", "energy_above_hull_meV_per_atom": 5, "band_gap_eV": 1.11, "magnetic_order": "antiferromagnetic"}, "notes_on_the_results": {"notes": ["The remaining notes are on the crystal's structure and ground state.", "Only estimates put some other structures of this formula higher, so one may still be lower. They rest partly on a stored DFT result in the DFT code's r²SCAN+rVV10, shifted by a fit to the scale of the DFT code's r²SCAN, and partly on a structure that a learned potential relaxed, and DFT didn't."]}, "run_times": {"this_property": ["HSE06 single point with band energies (20 atoms, 24 k-points, bands at 3 k-points, spin-polarised): 59 s on 16 vCPUs (AMD EPYC).", "PBEsol+U single point (20 atoms, 8 k-points, spin-polarised): 8 s on 4 vCPUs (AMD EPYC).", "HSE06 single point (20 atoms, 24 k-points, spin-polarised): 46 s on 16 vCPUs (AMD EPYC).", "Together these used 29 vCPU-minutes."]}}